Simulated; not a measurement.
{"series": "Adsorption of ZrCl4 on monoclinic HfO₂(-111)", "what_changes": "how the surface is ended", "about": "These values are gathered from the members' own records, and the series may have further members that aren't given here. A pair of members is compared in the methods that have both. The methods disagree on it if two put it in opposite orders, each by more than any stated margin, and it's otherwise too close to tell if one is within that margin. Signs are counted likewise. A percentage is null where the mean size is within the margin. Agreement between methods doesn't show that they're right.", "quantities": [{"quantity": "adsorption energy, in eV", "methods_and_checks": ["Plane-wave PAW DFT, with one adsorbate in a periodic slab's cell. A learned potential proposed the poses, r²SCAN+rVV10 relaxed the best, and the other functionals took its lowest structure, which they relaxed again on metals and left as it was elsewhere, so another form may be lower in them. Each value is for the lowest structure found in which the adsorbate stays whole, counted from the clean slab and the free adsorbate, and is negative for binding. A member that reacted in every start, or in effect in its lowest structure, is missing. Reactions weren't searched for and no barrier was calculated, so a member with no remark on a lower product may be only metastable too. Members can also differ in their cell, as each one's coverage shows, and unlike surfaces in their slab's thickness and in how fully they're ended."], "members": [{"member": "bare monoclinic HfO₂(-111)", "note": "0.8 per nm²; Zr bonded to the surface's O at 1.99 Å, with 1 Zr–Cl bond much stretched; its class is unchecked against measurements; its own record has a doubt", "r²SCAN+rVV10": -3.5, "rev-vdW-DF2": -2.93, "RPBE-D3": -2.52, "HSE06-D3": -3.76, "ωB97M-V": -3.78}, {"member": "chlorinated monoclinic HfO₂(-111), with 2.3 terminal Cl and 6.9 bridging Cl per nm²", "note": "0.8 per nm²; Zr bonded to the surface's Cl at 2.84 Å; its class is unchecked against measurements", "r²SCAN+rVV10": -0.57, "rev-vdW-DF2": -0.47, "RPBE-D3": -0.43, "HSE06-D3": -0.8, "ωB97M-V": -0.66}, {"member": "fluorinated monoclinic HfO₂(-111), with 18.3 F per nm²", "note": "0.8 per nm²; Cl bonded to the surface's Hf at 2.49 Å, with 1 Zr–Cl bond much stretched, with 1 Hf–F bond of the slab opened; counted from a metastable form of the clean slab; its class is unchecked against measurements; its own record has a doubt", "r²SCAN+rVV10": -1.06, "rev-vdW-DF2": -0.66, "RPBE-D3": -0.3, "HSE06-D3": -1.15, "ωB97M-V": -1.17}, {"member": "hydroxylated monoclinic HfO₂(-111), with 2.3 terminal OH and 2.3 bridging OH per nm²", "note": "0.8 per nm²; Zr bonded to the surface's O at 1.98 Å, with 1 O–H bond of the slab opened; the search also met a lower product of a reaction, at -3.13 eV in r²SCAN+rVV10; its class is unchecked against measurements", "r²SCAN+rVV10": -3.03, "rev-vdW-DF2": -2.49, "RPBE-D3": -2.01, "HSE06-D3": -3.27, "ωB97M-V": -3.22}, {"member": "hydroxylated monoclinic HfO₂(-111), with 2.3 terminal OH, 2.3 bridging OH and 2.3 H₂O per nm²", "note": "0.8 per nm²; Zr bonded to the surface's O at 2.13 Å, hydrogen-bonded, with 1 O–H bond of the slab opened; its class is unchecked against measurements", "r²SCAN+rVV10": -2.78, "rev-vdW-DF2": -2.23, "RPBE-D3": -1.94, "HSE06-D3": -2.97, "ωB97M-V": -2.99}], "agreement": {"margin": 0.05, "all methods": {"on_each_member's_sign": {"agree": 5, "disagree": 0}, "on_each_pair's_order": {"agree": 9, "disagree": 1}}, "rev-vdW-DF2 against r²SCAN+rVV10": {"on_each_member's_sign": {"agree": 5, "disagree": 0}, "on_each_pair's_order": {"agree": 10, "disagree": 0}, "mean_difference": 0.432, "mean_absolute_difference_as_percent_of_the_mean_size": 19.7, "mean_absolute_difference_in_changes_between_members_as_percent_of_their_mean_size": 13.9}, "RPBE-D3 against r²SCAN+rVV10": {"on_each_member's_sign": {"agree": 5, "disagree": 0}, "on_each_pair's_order": {"agree": 9, "disagree": 1}, "mean_difference": 0.748, "mean_absolute_difference_as_percent_of_the_mean_size": 34.2, "mean_absolute_difference_in_changes_between_members_as_percent_of_their_mean_size": 25.3}, "HSE06-D3 against r²SCAN+rVV10": {"on_each_member's_sign": {"agree": 5, "disagree": 0}, "on_each_pair's_order": {"agree": 10, "disagree": 0}, "mean_difference": -0.202, "mean_absolute_difference_as_percent_of_the_mean_size": 9.2, "mean_absolute_difference_in_changes_between_members_as_percent_of_their_mean_size": 5.0}, "ωB97M-V against r²SCAN+rVV10": {"on_each_member's_sign": {"agree": 5, "disagree": 0}, "on_each_pair's_order": {"agree": 10, "disagree": 0}, "mean_difference": -0.176, "mean_absolute_difference_as_percent_of_the_mean_size": 8.0, "mean_absolute_difference_in_changes_between_members_as_percent_of_their_mean_size": 6.1}}}]}